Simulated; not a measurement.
{"material": "I4₁/amd TiO₂(112) on Pnma Sr₂Sn(001)", "family": "junctions of semiconductors and insulators", "design": {"substrate": "Sr2Sn", "film": "TiO2 I4_1/amd", "fit": 1}, "method": "One abrupt interface between two stoichiometric slabs in vacuum, at 0 K, with the film strained to the substrate. Indices are on the axes of each space group's standard setting. Each crystal was relaxed beforehand in r²SCAN+rVV10 in VASP. The learned potential PET-MAD ranked its faces and endings, and with D3 chose the arrangement, and but for magnetic metals and some other magnets set the film's thinning and inner displacements and each slab's far face, which DFT holds as they are. r²SCAN+rVV10 in our DFT code (PAW, 480 eV, dipole correction) relaxed up to 6 Å on each side of the interface, and the same atoms of each slab alone, for up to three pairs of endings. The values are those of the pair with the highest work of separation less the cost of its two cuts, which is the potential's less what the bare slabs gain in DFT. Band edges are those of the unstrained bulk crystals in HSE06, plus any spin–orbit shift from r²SCAN in VASP, lined up by the atoms' potentials in each slab's middle, and followed to the interface along any field there.", "check_against_measurements": {"summary": "The valence offsets were compared with published measurements on 103 pairs, whatever face was measured, and the conduction offsets on 40, many of them derived from measured gaps. They were 0.91 and 0.93 eV off (root mean square). Half of the valence offsets were within 0.38 eV, but 19 missed by over 1 eV, and the worst by 3.9 eV. Sorted afterwards, those with a face that is said to be made neutral by a partly filled plane, or with a warning of a field, did no better than predicting no change, and those with a gap of over 6 eV were about 1.2 eV off. The work and the dipole are unchecked. About a fifth of the library was added after this comparison: most of its magnets, ordered alloys and semimetals, every crystal of over 24 atoms, and those with Pr, Nd or a noble gas.", "properties": {"valence offset": {"bar": "missed, with a mean error in a change of 0.92 eV, against a bar of 0.35 and 1.76 for predicting no change", "least_change_taken_as_resolved": "0.95 eV"}, "conduction offset": {"bar": "missed, with a mean error in a change of 0.70 eV, against a bar of 0.35 and 1.42 for predicting no change", "least_change_taken_as_resolved": "0.95 eV"}}}, "known_limit": "Our DFT code often warns that a k-mesh, which is shifted off Γ, lacks the crystal's symmetry. For 107 bulk crystals with that warning, the HSE06 gaps were within 0.1 eV of VASP's. Its effect on the slabs is untested.", "warnings": ["Nothing tests how far the two crystals would react in time, or whether this interface could be grown. Other faces, endings or oxygen contents can give very different values."], "caution": "Some of these results are doubtful; see the notes after them.", "substrate": {"formula": "Sr2Sn", "space_group": "Pnma", "lattice_lengths_A": [8.388, 5.35, 10.078], "face": "(001)", "cells_in_the_ending": 1, "outer_planes_before_relaxing": "Sr, Sn at 0.7 Å, Sr at 1.1 Å, Sr at 2.6 Å", "on_the_relaxed_bare_face": "each element's outermost atom lies at a depth of 0.0 Å for Sr and 0.7 Å for Sn", "hse06_gap_eV": 0.53, "r2scan_rvv10_gap_without_spin_orbit_coupling_eV": 0.47, "spin_orbit_coupling_included": true, "bare_ionisation_energy_eV": 2.68, "bare_electron_affinity_eV": 2.16}, "film": {"formula": "TiO2", "space_group": "I4_1/amd", "lattice_lengths_A": [3.785, 3.785, 9.516], "face": "(112)", "cells_in_the_ending": 1, "outer_planes_before_relaxing": "O₂, Ti₂ at 1.0 Å, O₂ at 1.9 Å, O₂ at 2.3 Å", "on_the_relaxed_bare_face": "each element's outermost atom lies at a depth of 0.0 Å for O and 1.0 Å for Ti", "note": "The lattice lengths are the unstrained crystal's, and the bare levels the strained film's.", "hse06_gap_eV": 3.59, "r2scan_rvv10_gap_without_spin_orbit_coupling_eV": 2.48, "spin_orbit_coupling_included": false, "bare_ionisation_energy_eV": 8.77, "bare_electron_affinity_eV": 5.18}, "fit": "3 cells of TiO₂(112) on 2 of Sr₂Sn(001), with [1-10] along [010], in 89.8 Å² and 204 atoms; the film is strained by +2.4% and −0.1% in the plane and −1.2% along its normal", "values": {"valence_offset_eV": -3.7, "conduction_offset_eV": -0.63, "work_of_separation_J_per_m2": 1.21, "shortest_distance_across_A": 2.38, "interface_dipole_eV": 2.39, "alignment": "a broken gap (type III), with the lower conduction edge in TiO₂ and the higher valence edge in Sr₂Sn"}, "standard_errors": {"valence_offset_eV": 0.2, "conduction_offset_eV": 0.2, "interface_dipole_eV": 0.2}, "definitions": {"valence_offset_eV": "The film's valence edge less the substrate's.", "conduction_offset_eV": "The film's conduction edge less the substrate's.", "work_of_separation_J_per_m2": "The energy to part the interface into two relaxed slabs, with the film still strained.", "shortest_distance_across_A": "The shortest distance between an atom of the substrate and one of the film.", "interface_dipole_eV": "How far joining raises the film's levels against the substrate's, from where a common vacuum level puts them.", "standard_errors": "Rough allowances for tied endings, a field in a slab, charge in r²SCAN's bands or a semimetal's gap on the k-mesh. They aren't statistical, and leave out the method's own error."}, "search": ["the learned potential PET-MAD, with D3's dispersion, relaxed 32 placings, and has a work of separation of 1.30 J/m² for this one", "Sr₂Sn ends, before relaxing and in one cell of its face, in Sr, Sn at 0.7 Å, Sr at 1.1 Å, Sr at 2.6 Å", "TiO₂ ends, before relaxing and in one cell of its face, in O₂, Ti₂ at 1.0 Å, O₂ at 1.9 Å, O₂ at 2.3 Å"], "other_endings": [], "bonding": "shortest distance across 2.38 Å (O–Sr, the film's atom first); contacts within 1.17 times their covalent radii and 0.7 Å of both atoms' shortest: O–Sr 12.3 per nm² at 2.38–3.00 Å, Ti–Sn 2.2 per nm² at 2.96 Å", "structure": {"cell_A": [[5.35, 0.0, 0.0], [0.0, 16.776, 0.0], [0.0, 0.0, 56.0]], "symbols": "Sr Sn Sr Sr Sn Sr Sr Sn Sr Sr Sn Sr Sr Sn Sr Sr Sn Sr Sr Sn Sr Sr Sn Sr Sr Sn Sr Sr Sn Sr Sr Sn Sr Sr Sn Sr Sr Sn Sr Sr Sn Sr Sr Sn Sr Sr Sn Sr Sr Sn Sr Sr Sn Sr Sr Sn Sr Sr Sn Sr O O Ti Ti O O O O Ti Ti O O O O Ti Ti O O O O Ti Ti O O O O Ti Ti O O O O Ti Ti O O O O Ti Ti O O O O Ti Ti O O O O Ti Ti O O O O Ti Ti O O O O Ti Ti O O O O Ti Ti O O O O Ti Ti O O O O Ti Ti O O O O Ti Ti O O O O Ti Ti O O O O Ti Ti O O O O Ti Ti O O O O Ti Ti O O O O Ti Ti O O O O Ti Ti O O O O Ti Ti O O O O Ti Ti O O O O Ti Ti O O", "substrate_atoms": 60, "positions_from_the_learned_potential_A": [[4.01, 3.94, 6.67], [1.34, 2.15, 7.41], [1.33, 7.22, 7.39], [4.01, 1.19, 9.09], [4.01, 6.26, 9.3], [1.34, 4.05, 10.16], [1.34, 8.21, 11.53], [4.01, 2.11, 12.27], [4.01, 5.5, 12.61], [1.34, 2.88, 14.09], [1.34, 6.28, 14.43], [4.01, 0.18, 15.17], [4.01, 4.37, 16.56], [1.34, 2.09, 17.31], [1.34, 7.08, 17.65], [4.01, 1.31, 19.13], [4.01, 6.3, 19.47], [1.34, 4.02, 20.21], [1.34, 8.21, 21.6], [4.01, 2.11, 22.35], [4.01, 5.5, 22.68], [1.34, 2.88, 24.17], [1.34, 6.28, 24.51], [4.01, 0.18, 25.25], [3.98, 4.34, 26.55], [1.12, 1.88, 27.32], [1.32, 7.17, 27.71], [3.71, 1.45, 29.25], [3.93, 6.14, 29.23], [0.72, 4.14, 30.54], [4.01, 12.33, 6.67], [1.34, 10.54, 7.41], [1.33, 15.6, 7.39], [4.01, 9.58, 9.09], [4.01, 14.64, 9.3], [1.34, 12.44, 10.16], [1.34, 16.6, 11.53], [4.01, 10.5, 12.27], [4.01, 13.89, 12.61], [1.34, 11.27, 14.09], [1.34, 14.67, 14.43], [4.01, 8.57, 15.17], [4.01, 12.76, 16.56], [1.34, 10.48, 17.31], [1.34, 15.47, 17.65], [4.01, 9.7, 19.13], [4.01, 14.69, 19.47], [1.34, 12.4, 20.21], [1.34, 16.6, 21.6], [4.01, 10.5, 22.35], [4.01, 13.89, 22.68], [1.34, 11.27, 24.17], [1.34, 14.67, 24.51], [4.01, 8.57, 25.25], [4.08, 12.58, 26.67], [1.44, 10.51, 27.3], [1.37, 15.31, 27.87], [4.18, 9.57, 29.54], [4.27, 14.31, 29.94], [1.6, 12.17, 30.34], [0.23, 6.19, 49.33], [1.42, 3.39, 49.32], [0.4, 2.12, 48.35], [1.24, 4.92, 48.36], [1.6, 6.83, 47.39], [0.04, 4.04, 47.39], [2.79, 4.7, 47.09], [4.21, 1.9, 47.09], [2.94, 6.4, 46.1], [4.06, 3.61, 46.1], [4.21, 5.37, 45.16], [2.79, 2.58, 45.17], [0.1, 3.28, 44.75], [1.54, 6.08, 44.75], [0.18, 5.03, 43.82], [1.47, 2.23, 43.82], [1.51, 3.98, 42.87], [0.13, 1.19, 42.87], [2.81, 1.93, 42.46], [4.19, 4.73, 42.46], [2.86, 3.68, 41.51], [4.14, 6.48, 41.51], [4.19, 2.64, 40.56], [2.81, 5.44, 40.57], [0.13, 6.18, 40.16], [1.51, 3.38, 40.15], [0.18, 2.34, 39.2], [1.47, 5.14, 39.2], [1.51, 1.3, 38.26], [0.13, 4.1, 38.26], [2.81, 4.84, 37.85], [4.19, 2.04, 37.85], [2.86, 6.59, 36.9], [4.14, 3.79, 36.9], [4.18, 5.52, 35.89], [2.66, 2.76, 36.09], [5.25, 3.39, 35.37], [1.5, 6.26, 35.56], [0.26, 5.28, 34.62], [1.39, 2.44, 34.72], [1.78, 4.16, 33.94], [0.25, 1.32, 33.54], [2.83, 2.02, 33.43], [4.8, 4.86, 32.83], [3.26, 3.87, 32.68], [3.99, 6.69, 32.2], [4.17, 2.64, 31.36], [2.59, 5.15, 31.68], [0.23, 11.78, 49.33], [1.42, 8.98, 49.32], [0.4, 7.71, 48.35], [1.24, 10.51, 48.36], [1.6, 12.43, 47.39], [0.04, 9.63, 47.39], [2.79, 10.29, 47.09], [4.21, 7.5, 47.09], [2.94, 12.0, 46.1], [4.06, 9.2, 46.1], [4.21, 10.97, 45.16], [2.79, 8.17, 45.17], [0.1, 8.88, 44.75], [1.54, 11.67, 44.75], [0.18, 10.62, 43.82], [1.47, 7.82, 43.82], [1.51, 9.58, 42.87], [0.13, 6.78, 42.87], [2.81, 7.52, 42.46], [4.19, 10.32, 42.46], [2.86, 9.28, 41.51], [4.14, 12.07, 41.51], [4.19, 8.23, 40.56], [2.81, 11.03, 40.57], [0.13, 11.77, 40.16], [1.51, 8.97, 40.15], [0.18, 7.93, 39.2], [1.47, 10.73, 39.2], [1.51, 6.89, 38.26], [0.13, 9.69, 38.26], [2.81, 10.43, 37.85], [4.19, 7.63, 37.85], [2.86, 12.18, 36.9], [4.14, 9.38, 36.9], [4.2, 11.17, 35.95], [2.79, 8.32, 35.9], [0.09, 9.1, 35.55], [1.5, 11.93, 35.51], [0.23, 10.85, 34.66], [1.35, 8.0, 34.6], [1.49, 9.76, 33.73], [5.29, 6.99, 33.77], [2.54, 7.53, 33.11], [4.1, 10.69, 33.28], [2.96, 9.36, 32.52], [4.23, 12.36, 32.43], [4.4, 8.43, 31.7], [2.28, 10.03, 31.07], [0.23, 0.59, 49.33], [1.42, 14.57, 49.32], [0.4, 13.3, 48.35], [1.24, 16.1, 48.36], [1.6, 1.24, 47.39], [0.04, 15.22, 47.39], [2.79, 15.89, 47.09], [4.21, 13.09, 47.09], [2.94, 0.81, 46.1], [4.06, 14.79, 46.1], [4.21, 16.56, 45.16], [2.79, 13.76, 45.17], [0.1, 14.47, 44.75], [1.54, 0.49, 44.75], [0.18, 16.21, 43.82], [1.47, 13.42, 43.82], [1.51, 15.17, 42.87], [0.13, 12.38, 42.87], [2.81, 13.12, 42.46], [4.19, 15.91, 42.46], [2.86, 14.87, 41.51], [4.14, 0.89, 41.51], [4.19, 13.82, 40.56], [2.81, 16.62, 40.57], [0.13, 0.59, 40.16], [1.51, 14.57, 40.15], [0.18, 13.52, 39.2], [1.47, 16.32, 39.2], [1.51, 12.48, 38.26], [0.13, 15.28, 38.26], [2.81, 16.02, 37.85], [4.19, 13.22, 37.85], [2.86, 1.0, 36.9], [4.14, 14.98, 36.9], [4.21, 16.72, 35.93], [2.91, 13.92, 35.8], [0.22, 14.63, 35.52], [1.53, 0.62, 35.55], [0.23, 16.41, 34.62], [1.54, 13.72, 34.54], [1.45, 15.37, 33.48], [0.36, 12.59, 33.44], [2.76, 13.34, 32.87], [4.17, 16.03, 33.28], [2.9, 15.3, 32.22], [4.03, 1.11, 32.5], [4.44, 12.01, 30.65], [3.05, 0.08, 31.17]], "relaxed_positions_A": [[4.01, 3.94, 6.67], [1.34, 2.15, 7.41], [1.33, 7.22, 7.39], [4.01, 1.19, 9.09], [4.01, 6.26, 9.3], [1.34, 4.05, 10.16], [1.34, 8.21, 11.53], [4.01, 2.11, 12.27], [4.01, 5.5, 12.61], [1.34, 2.88, 14.09], [1.34, 6.28, 14.43], [4.01, 0.18, 15.17], [4.01, 4.37, 16.56], [1.34, 2.09, 17.31], [1.34, 7.08, 17.65], [4.01, 1.31, 19.13], [4.01, 6.3, 19.47], [1.34, 4.02, 20.21], [1.34, 8.21, 21.6], [4.01, 2.11, 22.35], [4.01, 5.5, 22.68], [1.34, 2.88, 24.17], [1.34, 6.28, 24.51], [4.01, 0.18, 25.25], [3.91, 4.33, 26.61], [1.08, 2.06, 27.37], [1.32, 7.19, 27.71], [3.65, 1.24, 29.31], [3.94, 6.24, 29.29], [0.68, 4.06, 30.39], [4.01, 12.33, 6.67], [1.34, 10.54, 7.41], [1.33, 15.6, 7.39], [4.01, 9.58, 9.09], [4.01, 14.64, 9.3], [1.34, 12.44, 10.16], [1.34, 16.6, 11.53], [4.01, 10.5, 12.27], [4.01, 13.89, 12.61], [1.34, 11.27, 14.09], [1.34, 14.67, 14.43], [4.01, 8.57, 15.17], [4.01, 12.76, 16.56], [1.34, 10.48, 17.31], [1.34, 15.47, 17.65], [4.01, 9.7, 19.13], [4.01, 14.69, 19.47], [1.34, 12.4, 20.21], [1.34, 16.6, 21.6], [4.01, 10.5, 22.35], [4.01, 13.89, 22.68], [1.34, 11.27, 24.17], [1.34, 14.67, 24.51], [4.01, 8.57, 25.25], [4.04, 12.65, 26.66], [1.44, 10.51, 27.33], [1.29, 15.41, 27.77], [4.2, 9.67, 29.58], [4.04, 14.58, 29.5], [1.58, 12.34, 30.37], [0.27, 6.13, 49.36], [1.46, 3.33, 49.36], [0.44, 2.07, 48.39], [1.28, 4.86, 48.4], [1.64, 6.78, 47.43], [0.08, 3.99, 47.43], [2.82, 4.65, 47.13], [4.25, 1.85, 47.13], [2.98, 6.35, 46.14], [4.09, 3.56, 46.14], [4.24, 5.32, 45.2], [2.83, 2.53, 45.2], [0.14, 3.23, 44.79], [1.58, 6.02, 44.79], [0.22, 4.97, 43.85], [1.51, 2.18, 43.85], [1.55, 3.93, 42.91], [0.17, 1.14, 42.91], [2.85, 1.88, 42.5], [4.23, 4.67, 42.5], [2.9, 3.63, 41.55], [4.18, 6.43, 41.55], [4.23, 2.59, 40.6], [2.84, 5.39, 40.6], [0.17, 6.13, 40.19], [1.55, 3.33, 40.19], [0.22, 2.29, 39.24], [1.51, 5.08, 39.24], [1.55, 1.24, 38.3], [0.17, 4.04, 38.3], [2.85, 4.78, 37.89], [4.23, 1.98, 37.89], [2.9, 6.53, 36.94], [4.18, 3.74, 36.94], [4.18, 5.46, 35.9], [2.74, 2.71, 36.1], [5.36, 3.37, 35.47], [1.51, 6.22, 35.61], [0.27, 5.25, 34.65], [1.43, 2.4, 34.76], [1.73, 4.12, 33.89], [0.29, 1.29, 33.59], [2.93, 2.02, 33.52], [4.66, 4.86, 32.94], [3.2, 3.84, 32.64], [4.02, 6.71, 32.22], [4.22, 2.58, 31.37], [2.54, 5.01, 31.54], [0.27, 11.72, 49.36], [1.46, 8.93, 49.36], [0.44, 7.66, 48.39], [1.28, 10.45, 48.4], [1.64, 12.37, 47.43], [0.08, 9.58, 47.43], [2.82, 10.24, 47.13], [4.25, 7.44, 47.13], [2.98, 11.94, 46.14], [4.09, 9.15, 46.14], [4.24, 10.91, 45.2], [2.83, 8.12, 45.2], [0.14, 8.82, 44.79], [1.58, 11.62, 44.79], [0.22, 10.57, 43.85], [1.51, 7.77, 43.85], [1.55, 9.52, 42.91], [0.17, 6.73, 42.91], [2.85, 7.47, 42.5], [4.23, 10.26, 42.5], [2.9, 9.22, 41.55], [4.18, 12.02, 41.55], [4.23, 8.18, 40.6], [2.84, 10.98, 40.6], [0.17, 11.72, 40.19], [1.55, 8.92, 40.19], [0.22, 7.88, 39.24], [1.51, 10.67, 39.24], [1.55, 6.83, 38.3], [0.17, 9.63, 38.3], [2.85, 10.37, 37.89], [4.23, 7.58, 37.89], [2.9, 12.13, 36.94], [4.18, 9.33, 36.94], [4.3, 11.12, 36.04], [2.88, 8.26, 35.91], [0.19, 9.04, 35.63], [1.62, 11.85, 35.51], [0.3, 10.79, 34.75], [1.39, 7.96, 34.64], [1.48, 9.67, 33.72], [5.37, 6.95, 33.76], [2.56, 7.46, 33.08], [4.09, 10.56, 33.47], [2.98, 9.34, 32.55], [4.22, 12.16, 32.53], [4.42, 8.43, 31.72], [2.37, 10.21, 31.18], [0.27, 0.54, 49.36], [1.46, 14.52, 49.36], [0.44, 13.25, 48.39], [1.28, 16.05, 48.4], [1.64, 1.19, 47.43], [0.08, 15.17, 47.43], [2.82, 15.83, 47.13], [4.25, 13.03, 47.13], [2.98, 0.76, 46.14], [4.09, 14.74, 46.14], [4.24, 16.5, 45.2], [2.83, 13.71, 45.2], [0.14, 14.41, 44.79], [1.58, 0.43, 44.79], [0.22, 16.16, 43.85], [1.51, 13.36, 43.85], [1.55, 15.12, 42.91], [0.17, 12.32, 42.91], [2.85, 13.06, 42.5], [4.23, 15.86, 42.5], [2.9, 14.81, 41.55], [4.18, 0.83, 41.55], [4.23, 13.77, 40.6], [2.84, 16.57, 40.6], [0.17, 0.53, 40.19], [1.55, 14.51, 40.19], [0.22, 13.47, 39.24], [1.51, 16.27, 39.24], [1.55, 12.43, 38.3], [0.17, 15.23, 38.3], [2.85, 15.97, 37.89], [4.23, 13.17, 37.89], [2.9, 0.94, 36.94], [4.18, 14.92, 36.94], [4.22, 16.64, 35.92], [2.97, 13.87, 35.82], [0.28, 14.59, 35.53], [1.55, 0.58, 35.59], [0.28, 16.35, 34.64], [1.59, 13.69, 34.54], [1.58, 15.33, 33.53], [0.34, 12.54, 33.54], [2.79, 13.31, 32.71], [4.33, 15.96, 33.15], [2.96, 15.3, 32.16], [4.07, 1.11, 32.54], [4.67, 11.76, 30.89], [2.82, 0.2, 31.41]], "largest_force_eV_per_A": 0.055}, "notes_on_the_results": {"warnings": ["The slab of TiO₂ carries a field, by which its levels are put 0.36 eV lower at the interface than in its middle. The values are less sure for that.", "In r²SCAN's narrower gaps the two crystals' bands overlap, so charge that passes between them may make the offsets too small.", "The joined cell has rearranged, moving an atom of O in TiO₂ by 2.3 Å, and another search could end elsewhere.", "The crystals have begun to react or mix, and the values include that. These atoms have lost at least half of their shortest bonds to their own crystal, and are bonded to the other: 2 O of TiO₂ (from Ti to Sr)."]}, "run_times": ["structure search with the learned potential PET-MAD and D3 (204 atoms): 503 s on 16 vCPUs (AMD EPYC).", "r²SCAN+rVV10 potentials and edges of a bulk crystal in our DFT code, 2 runs (6 to 12 atoms): 5 to 7 s each on 16 vCPUs (AMD EPYC, Intel Xeon).", "HSE06 band edges of a bulk crystal in our DFT code, 2 runs (6 to 12 atoms): 8 to 15 s each on 16 vCPUs (AMD EPYC, Intel Xeon).", "r²SCAN+rVV10 relaxation of a slab in our DFT code, 3 runs (60 to 204 atoms): 141 to 1,557 s each on 16 vCPUs (Intel Xeon).", "r²SCAN+rVV10 single point of a slab in our DFT code, 3 runs (60 to 204 atoms): 77 to 333 s each on 16 vCPUs (Intel Xeon)."]}